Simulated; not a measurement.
{"series": "Reactions of Ir(C2H4)(acac) in the gas: oxidative addition", "what_changes": "the other molecule", "about": "These values are gathered from the members' own records, and the series may have further members that aren't given here. A pair of members is compared in the methods that have both. The methods disagree on it if two put it in opposite orders, each by more than any stated margin, and it's otherwise too close to tell if one is within that margin. Signs are counted likewise. A percentage is null where the mean size is within the margin. Agreement between methods doesn't show that they're right.", "quantities": [{"quantity": "the reaction's enthalpy at 298 K, in kJ/mol", "methods_and_checks": ["Single points in def2-TZVPD in PySCF, on ωB97X-D3(BJ) structures (or in a few cases ωB97X-V's) that the learned potential OrbMol-v2 proposed, with harmonic thermal terms. Each is one reaction of free molecules in the gas, which was listed by rule, and the pair may react faster in another way. Against measurements on small molecules, ωB97M-V missed three of our five marks. Its reaction enthalpies are off by 7 kJ/mol on average (8%) in 27 cases with no transition metal, which passed, and by 20 (24%) in 14 with one, which missed. Its 16 rates of abstraction are off threefold on average, which passed. Its 12 other rates are off twentyfold, and their changes between like cases by 106%, which missed. The worst are its only two of transition metals: Ti(NMe2)4 with NH3 is ten million times too slow, for no known reason, and Fe(CO)4 with H2, which changes spin, 20,000 times too fast. Its 20 activation energies are off by 7 kJ/mol (42%), which missed. In that order CCSD(T), which lacks that Ti case, is off by 6%, 16%, elevenfold, eightfold and 21%. Four more cases have no calculated rate. Nearly all the rates are of silanes and germanes, and none is of Mo, W, Ru, Rh or Ir, nor of an exchange between centres, a silylation, an addition to an oxo or a transfer of O."], "members": [{"member": "Ir(C2H4)(acac) + CH3CH2I → Ir(C2H4)(C2H5)(acac)I (acac is acetylacetonate, C5H7O2)", "note": "Its own record has doubts.", "ωB97M-V": -217.6, "PW6B95-D3(BJ)": -216.0, "PBE0-D3(BJ)": -222.1, "r²SCAN-D4": -235.6}, {"member": "Ir(C2H4)(acac) + CH3OH → IrH(C2H4)(CH3O)(acac) (acac is acetylacetonate, C5H7O2)", "note": "Its own record has doubts.", "ωB97M-V": -115.7, "PW6B95-D3(BJ)": -109.5, "PBE0-D3(BJ)": -115.4, "r²SCAN-D4": -139.5}, {"member": "Ir(C2H4)(acac) + CH4 → IrH(C2H4)(acac)(CH3) (acac is acetylacetonate, C5H7O2)", "note": "Its own record has doubts.", "ωB97M-V": -91.6, "PW6B95-D3(BJ)": -81.7, "PBE0-D3(BJ)": -96.3, "r²SCAN-D4": -105.3}, {"member": "Ir(C2H4)(acac) + H2 → IrH2(C2H4)(acac) (acac is acetylacetonate, C5H7O2)", "note": "Its own record has doubts.", "ωB97M-V": -174.4, "PW6B95-D3(BJ)": -164.3, "PBE0-D3(BJ)": -180.2, "r²SCAN-D4": -185.0}, {"member": "Ir(C2H4)(acac) + H2O → IrH(C2H4)(acac)(OH) (acac is acetylacetonate, C5H7O2)", "note": "Its own record has doubts.", "ωB97M-V": -112.5, "PW6B95-D3(BJ)": -105.8, "PBE0-D3(BJ)": -111.9, "r²SCAN-D4": -134.0}, {"member": "Ir(C2H4)(acac) + HCl → IrH(C2H4)(acac)Cl (acac is acetylacetonate, C5H7O2)", "note": "Its own record has doubts.", "ωB97M-V": -196.3, "PW6B95-D3(BJ)": -190.8, "PBE0-D3(BJ)": -199.2, "r²SCAN-D4": -211.4}, {"member": "Ir(C2H4)(acac) + HI → IrH(C2H4)(acac)I (acac is acetylacetonate, C5H7O2)", "note": "Its own record has doubts.", "ωB97M-V": -224.2, "PW6B95-D3(BJ)": -221.4, "PBE0-D3(BJ)": -231.5, "r²SCAN-D4": -238.8}, {"member": "Ir(C2H4)(acac) + N2H4 → Ir(C2H4)(acac)(NH2)2 (acac is acetylacetonate, C5H7O2)", "note": "Its own record has doubts.", "ωB97M-V": -207.9, "PW6B95-D3(BJ)": -205.7, "PBE0-D3(BJ)": -212.0, "r²SCAN-D4": -247.9}, {"member": "Ir(C2H4)(acac) + NH3 → IrH(C2H4)(acac)(NH2) (acac is acetylacetonate, C5H7O2)", "note": "Its own record has doubts.", "ωB97M-V": -116.1, "PW6B95-D3(BJ)": -109.4, "PBE0-D3(BJ)": -119.9, "r²SCAN-D4": -137.5}, {"member": "Ir(C2H4)(acac) + Si2H6 → Ir(C2H4)(SiH3)2(acac) (acac is acetylacetonate, C5H7O2)", "note": "Its own record has doubts.", "ωB97M-V": -274.9, "PW6B95-D3(BJ)": -269.3, "PBE0-D3(BJ)": -276.1, "r²SCAN-D4": -283.6}, {"member": "Ir(C2H4)(acac) + SiH2Cl2 → Ir(SiH2Cl)(C2H4)(acac)Cl (acac is acetylacetonate, C5H7O2)", "note": "Its own record has doubts.", "ωB97M-V": -189.8, "PW6B95-D3(BJ)": -188.8, "PBE0-D3(BJ)": -195.9, "r²SCAN-D4": -200.6}, {"member": "Ir(C2H4)(acac) + SiH2Cl2 → IrH(SiHCl2)(C2H4)(acac) (acac is acetylacetonate, C5H7O2)", "note": "Its own record has doubts.", "ωB97M-V": -262.6, "PW6B95-D3(BJ)": -259.2, "PBE0-D3(BJ)": -272.0, "r²SCAN-D4": -277.5}, {"member": "Ir(C2H4)(acac) + SiH4 → IrH(C2H4)(SiH3)(acac) (acac is acetylacetonate, C5H7O2)", "note": "Its own record has doubts.", "ωB97M-V": -229.8, "PW6B95-D3(BJ)": -226.0, "PBE0-D3(BJ)": -239.7, "r²SCAN-D4": -245.1}], "agreement": {"margin": 4.0, "all methods": {"on_each_member's_sign": {"agree": 13, "disagree": 0}, "on_each_pair's_order": {"agree": 70, "disagree": 2, "too_close_to_tell": 6}}, "PW6B95-D3(BJ) against ωB97M-V": {"on_each_member's_sign": {"agree": 13, "disagree": 0}, "on_each_pair's_order": {"agree": 74, "disagree": 0, "too_close_to_tell": 4}, "mean_difference": 5.04, "mean_absolute_difference_as_percent_of_the_mean_size": 2.7, "mean_absolute_difference_in_changes_between_members_as_percent_of_their_mean_size": 4.9}, "PBE0-D3(BJ) against ωB97M-V": {"on_each_member's_sign": {"agree": 13, "disagree": 0}, "on_each_pair's_order": {"agree": 74, "disagree": 0, "too_close_to_tell": 4}, "mean_difference": -4.52, "mean_absolute_difference_as_percent_of_the_mean_size": 2.5, "mean_absolute_difference_in_changes_between_members_as_percent_of_their_mean_size": 5.5}, "r²SCAN-D4 against ωB97M-V": {"on_each_member's_sign": {"agree": 13, "disagree": 0}, "on_each_pair's_order": {"agree": 71, "disagree": 2, "too_close_to_tell": 5}, "mean_difference": -17.6, "mean_absolute_difference_as_percent_of_the_mean_size": 9.5, "mean_absolute_difference_in_changes_between_members_as_percent_of_their_mean_size": 12.0}}}, {"quantity": "the enthalpy of the fastest path's highest saddle over the free reactants at 298 K, in kJ/mol", "methods_and_checks": ["Single points in def2-TZVPD in PySCF, on ωB97X-D3(BJ) structures (or in a few cases ωB97X-V's) that the learned potential OrbMol-v2 proposed, with harmonic thermal terms. Each is one reaction of free molecules in the gas, which was listed by rule, and the pair may react faster in another way. Against measurements on small molecules, ωB97M-V missed three of our five marks. Its reaction enthalpies are off by 7 kJ/mol on average (8%) in 27 cases with no transition metal, which passed, and by 20 (24%) in 14 with one, which missed. Its 16 rates of abstraction are off threefold on average, which passed. Its 12 other rates are off twentyfold, and their changes between like cases by 106%, which missed. The worst are its only two of transition metals: Ti(NMe2)4 with NH3 is ten million times too slow, for no known reason, and Fe(CO)4 with H2, which changes spin, 20,000 times too fast. Its 20 activation energies are off by 7 kJ/mol (42%), which missed. In that order CCSD(T), which lacks that Ti case, is off by 6%, 16%, elevenfold, eightfold and 21%. Four more cases have no calculated rate. Nearly all the rates are of silanes and germanes, and none is of Mo, W, Ru, Rh or Ir, nor of an exchange between centres, a silylation, an addition to an oxo or a transfer of O."], "members": [{"member": "Ir(C2H4)(acac) + CH3CH2I → Ir(C2H4)(C2H5)(acac)I (acac is acetylacetonate, C5H7O2)", "note": "Its own record has doubts.", "ωB97M-V": -41.2, "PW6B95-D3(BJ)": -51.3, "PBE0-D3(BJ)": -54.4, "r²SCAN-D4": -64.3}, {"member": "Ir(C2H4)(acac) + CH3OH → IrH(C2H4)(CH3O)(acac) (acac is acetylacetonate, C5H7O2)", "note": "Its own record has doubts.", "ωB97M-V": -48.2, "PW6B95-D3(BJ)": -48.1, "PBE0-D3(BJ)": -55.9, "r²SCAN-D4": -79.7}, {"member": "Ir(C2H4)(acac) + CH4 → IrH(C2H4)(acac)(CH3) (acac is acetylacetonate, C5H7O2)", "note": "Its own record has doubts.", "ωB97M-V": -73.2, "PW6B95-D3(BJ)": -66.5, "PBE0-D3(BJ)": -81.3, "r²SCAN-D4": -85.6}, {"member": "Ir(C2H4)(acac) + H2O → IrH(C2H4)(acac)(OH) (acac is acetylacetonate, C5H7O2)", "note": "Its own record has doubts.", "ωB97M-V": -42.5, "PW6B95-D3(BJ)": -42.2, "PBE0-D3(BJ)": -50.7, "r²SCAN-D4": -71.9}, {"member": "Ir(C2H4)(acac) + NH3 → IrH(C2H4)(acac)(NH2) (acac is acetylacetonate, C5H7O2)", "note": "Its own record has doubts.", "ωB97M-V": -54.3, "PW6B95-D3(BJ)": -52.1, "PBE0-D3(BJ)": -64.3, "r²SCAN-D4": -78.3}], "agreement": {"margin": 4.0, "all methods": {"on_each_member's_sign": {"agree": 5, "disagree": 0}, "on_each_pair's_order": {"agree": 6, "disagree": 1, "too_close_to_tell": 3}}, "PW6B95-D3(BJ) against ωB97M-V": {"on_each_member's_sign": {"agree": 5, "disagree": 0}, "on_each_pair's_order": {"agree": 6, "disagree": 0, "too_close_to_tell": 4}, "mean_difference": -0.16, "mean_absolute_difference_as_percent_of_the_mean_size": 7.5, "mean_absolute_difference_in_changes_between_members_as_percent_of_their_mean_size": 47.1}, "PBE0-D3(BJ) against ωB97M-V": {"on_each_member's_sign": {"agree": 5, "disagree": 0}, "on_each_pair's_order": {"agree": 8, "disagree": 0, "too_close_to_tell": 2}, "mean_difference": -9.44, "mean_absolute_difference_as_percent_of_the_mean_size": 18.2, "mean_absolute_difference_in_changes_between_members_as_percent_of_their_mean_size": 17.0}, "r²SCAN-D4 against ωB97M-V": {"on_each_member's_sign": {"agree": 5, "disagree": 0}, "on_each_pair's_order": {"agree": 8, "disagree": 0, "too_close_to_tell": 2}, "mean_difference": -24.1, "mean_absolute_difference_as_percent_of_the_mean_size": 46.4, "mean_absolute_difference_in_changes_between_members_as_percent_of_their_mean_size": 58.7}}}]}